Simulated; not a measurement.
{"material": "Pca2₁ HfO₂(100) on I4/mmm SrO₂(001)", "family": "junctions of semiconductors and insulators", "design": {"substrate": "SrO2", "film": "HfO2 Pca2_1", "fit": 1}, "method": "One abrupt interface between two stoichiometric slabs in vacuum, at 0 K, with the film strained to the substrate. Indices are on the axes of each space group's standard setting. Each crystal was relaxed beforehand in r²SCAN+rVV10 in VASP. The learned potential PET-MAD ranked its faces and endings, and with D3 chose the arrangement, and but for magnetic metals and some other magnets set the film's thinning and inner displacements and each slab's far face, which DFT holds as they are. r²SCAN+rVV10 in our DFT code (PAW, 480 eV, dipole correction) relaxed up to 6 Å on each side of the interface, and the same atoms of each slab alone, for up to three pairs of endings. The values are those of the pair with the highest work of separation less the cost of its two cuts, which is the potential's less what the bare slabs gain in DFT. Band edges are those of the unstrained bulk crystals in HSE06, plus any spin–orbit shift from r²SCAN in VASP, lined up by the atoms' potentials in each slab's middle, and followed to the interface along any field there.", "check_against_measurements": {"summary": "The valence offsets were compared with published measurements on 103 pairs, whatever face was measured, and the conduction offsets on 40, many of them derived from measured gaps. They were 0.91 and 0.93 eV off (root mean square). Half of the valence offsets were within 0.38 eV, but 19 missed by over 1 eV, and the worst by 3.9 eV. Sorted afterwards, those with a face that is said to be made neutral by a partly filled plane, or with a warning of a field, did no better than predicting no change, and those with a gap of over 6 eV were about 1.2 eV off. The work and the dipole are unchecked. About a fifth of the library was added after this comparison: most of its magnets, ordered alloys and semimetals, every crystal of over 24 atoms, and those with Pr, Nd or a noble gas.", "properties": {"valence offset": {"bar": "missed, with a mean error in a change of 0.92 eV, against a bar of 0.35 and 1.76 for predicting no change", "least_change_taken_as_resolved": "0.95 eV"}, "conduction offset": {"bar": "missed, with a mean error in a change of 0.70 eV, against a bar of 0.35 and 1.42 for predicting no change", "least_change_taken_as_resolved": "0.95 eV"}}}, "known_limit": "Our DFT code often warns that a k-mesh, which is shifted off Γ, lacks the crystal's symmetry. For 107 bulk crystals with that warning, the HSE06 gaps were within 0.1 eV of VASP's. Its effect on the slabs is untested.", "warnings": ["Nothing tests how far the two crystals would react in time, or whether this interface could be grown. Other faces, endings or oxygen contents can give very different values."], "caution": "Some of these results are doubtful; see the notes after them.", "substrate": {"formula": "SrO2", "space_group": "I4/mmm", "lattice_lengths_A": [3.532, 3.532, 6.64], "face": "(001)", "cells_in_the_ending": 1, "outer_planes_before_relaxing": "O, Sr at 0.7 Å, O at 1.5 Å", "on_the_relaxed_bare_face": "each element's outermost atom lies at a depth of 0.0 Å for O and 0.8 Å for Sr", "hse06_gap_eV": 4.7, "r2scan_rvv10_gap_without_spin_orbit_coupling_eV": 3.46, "spin_orbit_coupling_included": true, "bare_ionisation_energy_eV": 5.97, "bare_electron_affinity_eV": 1.27}, "film": {"formula": "HfO2", "space_group": "Pca2_1", "lattice_lengths_A": [5.223, 5.015, 5.037], "face": "(100)", "cells_in_the_ending": 1, "outer_planes_before_relaxing": "O, O at 0.5 Å, Hf at 1.1 Å, Hf at 1.4 Å (the cut goes through a plane of O₂, and leaves it partly filled, with O)", "on_the_relaxed_bare_face": "each element's outermost atom lies at a depth of 0.0 Å for O and 0.9 Å for Hf", "note": "The lattice lengths are the unstrained crystal's, and the bare levels the strained film's.", "hse06_gap_eV": 6.04, "r2scan_rvv10_gap_without_spin_orbit_coupling_eV": 4.95, "spin_orbit_coupling_included": true, "bare_ionisation_energy_eV": 8.79, "bare_electron_affinity_eV": 2.75}, "fit": "1 cell of HfO₂(100) on 2 of SrO₂(001), with [001] along [110], in 24.9 Å² and 78 atoms; the film is strained by −0.4% and −0.9% in the plane and +0.6% along its normal", "values": {"valence_offset_eV": -1.52, "conduction_offset_eV": -0.18, "work_of_separation_J_per_m2": 1.09, "shortest_distance_across_A": 2.41, "interface_dipole_eV": 1.3, "alignment": "staggered (type II), with the lower conduction edge in HfO₂ and the higher valence edge in SrO₂"}, "standard_errors": {}, "definitions": {"valence_offset_eV": "The film's valence edge less the substrate's.", "conduction_offset_eV": "The film's conduction edge less the substrate's.", "work_of_separation_J_per_m2": "The energy to part the interface into two relaxed slabs, with the film still strained.", "shortest_distance_across_A": "The shortest distance between an atom of the substrate and one of the film.", "interface_dipole_eV": "How far joining raises the film's levels against the substrate's, from where a common vacuum level puts them."}, "search": ["the learned potential PET-MAD, with D3's dispersion, relaxed 32 placings, and has a work of separation of 1.05 J/m² for this one", "SrO₂ ends, before relaxing and in one cell of its face, in O, Sr at 0.7 Å, O at 1.5 Å", "HfO₂ ends, before relaxing and in one cell of its face, in O, O at 0.5 Å, Hf at 1.1 Å, Hf at 1.4 Å (the cut goes through a plane of O₂, and leaves it partly filled, with O)"], "other_endings": [], "bonding": "shortest distance across 2.41 Å (O–Sr, the film's atom first); contacts within 1.17 times their covalent radii and 0.7 Å of both atoms' shortest: O–Sr 8.0 per nm² at 2.41–2.47 Å, Hf–O 4.0 per nm² at 2.77 Å", "structure": {"cell_A": [[3.532, 3.532, 0.0], [-3.532, 3.532, 0.0], [0.0, 0.0, 51.2]], "symbols": "O Sr O O Sr O O Sr O O Sr O O Sr O O Sr O O Sr O O Sr O O Sr O O Sr O O Sr O O Sr O O O Hf Hf O O O O Hf Hf O O O O Hf Hf O O O O Hf Hf O O O O Hf Hf O O O O Hf Hf O O O O Hf Hf O O", "substrate_atoms": 36, "positions_from_the_learned_potential_A": [[-0.0, 7.06, 6.73], [-1.77, 5.29, 7.52], [-0.0, 7.06, 8.23], [1.76, 1.77, 10.08], [3.53, 3.53, 10.83], [1.77, 1.77, 11.57], [0.0, 0.0, 13.39], [1.77, 1.77, 14.14], [0.0, 0.0, 14.89], [1.77, 1.77, 16.71], [0.0, 0.0, 17.46], [1.77, 1.77, 18.21], [0.0, 0.0, 20.03], [1.77, 1.77, 20.81], [-3.52, 3.53, 21.52], [1.77, 1.82, 23.41], [-3.5, 3.54, 24.08], [1.8, 1.82, 24.91], [-0.0, 3.52, 6.73], [1.76, 5.29, 7.52], [-0.0, 3.53, 8.23], [1.76, 5.3, 10.08], [-0.0, 3.53, 10.83], [1.77, 5.3, 11.57], [0.0, 3.53, 13.39], [1.77, 5.3, 14.14], [0.0, 3.53, 14.89], [1.77, 5.3, 16.71], [0.0, 3.53, 17.46], [1.77, 5.3, 18.21], [0.0, 3.53, 20.03], [1.77, 5.29, 20.81], [-0.01, 3.53, 21.52], [1.75, 5.25, 23.38], [-0.03, 3.53, 24.15], [1.75, 5.26, 24.88], [-1.72, 5.33, 44.47], [1.64, 5.24, 44.29], [-1.78, 3.59, 43.53], [1.77, 3.48, 43.35], [-0.08, 3.14, 42.66], [-3.44, 3.49, 42.4], [-1.66, 5.23, 41.88], [1.65, 4.84, 41.53], [0.06, 1.74, 40.93], [-0.06, 5.36, 40.61], [-0.58, 3.42, 40.03], [-0.12, 0.16, 39.6], [1.64, 1.92, 39.31], [1.12, 5.17, 38.81], [-1.81, 3.62, 38.29], [1.85, 3.49, 37.95], [-0.13, 2.89, 37.43], [-3.37, 3.41, 36.89], [-1.6, 5.18, 36.73], [1.64, 4.66, 36.19], [0.08, 1.73, 35.67], [-0.04, 5.39, 35.32], [-0.64, 3.41, 34.8], [-0.13, 0.17, 34.26], [1.64, 1.93, 34.1], [1.12, 5.17, 33.56], [-1.81, 3.62, 33.04], [1.85, 3.49, 32.7], [-0.13, 2.89, 32.18], [-3.38, 3.41, 31.67], [-1.61, 5.19, 31.37], [1.65, 4.72, 30.95], [0.05, 1.72, 30.39], [-0.02, 5.38, 30.06], [-0.47, 3.43, 29.46], [-0.03, 0.12, 29.11], [1.74, 1.9, 28.57], [1.38, 5.2, 28.32], [-1.79, 3.55, 27.69], [1.83, 3.53, 27.4], [-0.06, 3.43, 26.69], [0.08, 0.09, 26.55]], "relaxed_positions_A": [[-0.0, 7.06, 6.73], [-1.77, 5.29, 7.52], [-0.0, 7.06, 8.23], [1.76, 1.77, 10.08], [3.53, 3.53, 10.83], [1.77, 1.77, 11.57], [0.0, 0.0, 13.39], [1.77, 1.77, 14.14], [0.0, 0.0, 14.89], [1.77, 1.77, 16.71], [0.0, 0.0, 17.46], [1.77, 1.77, 18.21], [0.0, 0.0, 20.03], [1.77, 1.78, 20.77], [-3.51, 3.54, 21.51], [1.73, 1.83, 23.44], [-3.51, 3.54, 24.01], [1.85, 1.87, 24.95], [-0.0, 3.52, 6.73], [1.76, 5.29, 7.52], [-0.0, 3.53, 8.23], [1.76, 5.3, 10.08], [-0.0, 3.53, 10.83], [1.77, 5.3, 11.57], [0.0, 3.53, 13.39], [1.77, 5.3, 14.14], [0.0, 3.53, 14.89], [1.77, 5.3, 16.71], [0.0, 3.53, 17.46], [1.77, 5.3, 18.21], [0.0, 3.53, 20.03], [1.77, 5.29, 20.8], [-0.01, 3.53, 21.52], [1.72, 5.24, 23.36], [-0.05, 3.53, 24.1], [1.77, 5.23, 24.87], [-1.7, 5.27, 44.33], [1.66, 5.18, 44.14], [-1.76, 3.53, 43.38], [1.79, 3.42, 43.2], [-0.06, 3.08, 42.51], [-3.42, 3.43, 42.25], [-1.64, 5.17, 41.73], [1.67, 4.77, 41.38], [0.07, 1.68, 40.78], [-0.04, 5.3, 40.46], [-0.57, 3.36, 39.89], [-0.1, 0.1, 39.45], [1.66, 1.86, 39.16], [1.14, 5.11, 38.66], [-1.79, 3.56, 38.14], [1.87, 3.43, 37.8], [-0.11, 2.83, 37.28], [-3.35, 3.35, 36.74], [-1.58, 5.12, 36.58], [1.66, 4.6, 36.04], [0.1, 1.67, 35.52], [-0.02, 5.33, 35.17], [-0.62, 3.35, 34.65], [-0.11, 0.11, 34.11], [1.66, 1.87, 33.95], [1.14, 5.11, 33.41], [-1.79, 3.56, 32.89], [1.87, 3.43, 32.55], [-0.11, 2.83, 32.03], [-3.36, 3.35, 31.54], [-1.6, 5.13, 31.24], [1.67, 4.64, 30.8], [0.07, 1.66, 30.24], [-0.0, 5.3, 29.91], [-0.5, 3.36, 29.34], [-0.01, 0.05, 28.98], [1.74, 1.86, 28.43], [1.39, 5.12, 28.17], [-1.8, 3.49, 27.56], [1.83, 3.46, 27.21], [-0.08, 3.39, 26.57], [0.1, 0.07, 26.42]], "largest_force_eV_per_A": 0.064}, "notes_on_the_results": {"warnings": ["HfO₂'s bare levels, and so the dipole, are those of its partly filled plane, and may be far from a real surface's. So may the line-up, where the crystals hardly bond."]}, "run_times": ["structure search with the learned potential PET-MAD and D3 (78 atoms): 162 s on 16 vCPUs (AMD EPYC).", "r²SCAN+rVV10 potentials and edges of a bulk crystal in our DFT code, 2 runs (3 to 12 atoms): 7 to 10 s each on 16 vCPUs (Intel Xeon).", "HSE06 band edges of a bulk crystal in our DFT code, 2 runs (3 to 12 atoms): 8 to 11 s each on 16 vCPUs (AMD EPYC, Intel Xeon).", "r²SCAN+rVV10 relaxation of a slab in our DFT code, 3 runs (36 to 78 atoms): 66 to 561 s each on 16 vCPUs (Intel Xeon).", "r²SCAN+rVV10 single point of a slab in our DFT code, 3 runs (36 to 78 atoms): 33 to 110 s each on 16 vCPUs (Intel Xeon)."]}